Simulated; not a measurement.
{"reaction": "In(CH3O)2Cl + CH3OH → In(CH3O)3 + HCl", "what": "Protolysis in the gas: the CH3O of CH3OH takes the place of Cl on In, and that leaves with its H.", "about": "One reaction of two uncharged molecules in the gas. The first is a precursor for atomic layer or chemical vapour deposition, a fragment of one or the product of its earlier exchanges, and the other a co-reactant, etchant, by-product or radical that it may meet. Such reactions run where doses overlap, and are only analogues of those on a surface. The reaction was listed by rule, so the same pair may react faster in another way, and its molecules may never have been made. Each is taken as a monomer, though some, such as BH3 and many of Al's, dimerise. Formulas show which atoms are joined, and no multiple bonds.", "method": {"program": "PySCF 2.15.1, in Gaussian basis sets with density fitting. Elements beyond Kr have scalar-relativistic core potentials, and lighter ones no relativity.", "search": "The learned potential OrbMol-v2 searched each molecule's shapes, conformers and spins. It sought the path from random guesses with the bonds half made, and by drawing the free molecules together, and followed each saddle down on both sides. Isomers of one complex are taken to interconvert freely.", "structures": "The lowest few forms of each molecule and the lowest path's saddles were relaxed in ωB97X-D3(BJ), in def2-TZVP with def2-SVP on C and H. So were that path's intermediates, and the reactants' complex and the deepest one where the potential binds them by over 34 kJ/mol, in one whole spin. That functional also gave the harmonic vibrations (by finite differences), the dipoles, the Mayer bond orders and the Hirshfeld charges, whose free atoms are spherical, spin-restricted Hartree–Fock ones.", "energies": "Single points on those structures in def2-TZVPD, with no counterpoise correction. ωB97M-V is the main method, and each molecule has the spin that is lowest in it. Open shells are unrestricted, and so is a singlet saddle, pair's complex or molecule with a partly filled d shell, where ωB97X-D3(BJ) finds that lower. Those states were tested for stability only in that functional, from which the others start. The d⁰ molecules of Cr, Ru and Os were tested too, unless a doubt says otherwise, but are taken as open shells only where all four functionals prefer that by 8 kJ/mol or more, since exact exchange favours it. Other singlet molecules are restricted and untested. r²SCAN has no exact exchange, and usually puts barriers too low. Spin–orbit coupling is left out, but for the levels of free O, OH and halogen atoms, which are from separate first-order PBE0 runs in our DFT code.", "CCSD(T)": "On restricted Hartree–Fock orbitals with a frozen core, in def2-TZVPP, plus MP2's change on going to def2-QZVPP. It isn't extrapolated to a complete basis. Transition metals' outer s and p shells, and the d shells of Ga to Br and In to I, are correlated in these valence bases with no counterpoise correction, which overbinds their saddles and complexes (by up to 26 kJ/mol, or 39%, in a few tests in MP2).", "thermal_terms": "Ideal gases at 1 bar, of rigid rotors with unscaled harmonic vibrations, each in one conformer. The entropy of modes under about 100 cm⁻¹ is damped by Grimme's formula. All the methods share these terms.", "rates": "Transition-state theory from the free reactants over each saddle, with Eckart's tunnelling. That is in series with their meeting, as hard spheres 5 Å across, and with the products' parting, by detailed balance with such a meeting (or for a single product, with its falling apart at kT/h). They're forward rates, in the limit of high pressure, with any complex in a steady state. An error of 10 kJ/mol changes one eightfold at 300 °C. The shared entropies' error can be tenfold too, and isn't in the spread."}, "known_errors": ["Against measurements on small molecules, ωB97M-V missed three of our five marks. Its reaction enthalpies are off by 7 kJ/mol on average (8%) in 27 cases with no transition metal, which passed, and by 20 (24%) in 14 with one, which missed. Its 16 rates of abstraction are off threefold on average, which passed. Its 12 other rates are off twentyfold, and their changes between like cases by 106%, which missed. The worst are its only two of transition metals: Ti(NMe2)4 with NH3 is ten million times too slow, for no known reason, and Fe(CO)4 with H2, which changes spin, 20,000 times too fast. Its 20 activation energies are off by 7 kJ/mol (42%), which missed. In that order CCSD(T), which lacks that Ti case, is off by 6%, 16%, elevenfold, eightfold and 21%. Four more cases have no calculated rate. Nearly all the rates are of silanes and germanes, and none is of Mo, W, Ru, Rh or Ir, nor of an exchange between centres, a silylation, an addition to an oxo or a transfer of O.", "In 47 random cases with a rate, most of them small, a separate search from other random starts gave one over ten times higher in 1 (2%), by 300,000 times, and over ten times lower in 2.", "DFT refines only the potential's lowest saddle for a stage, unless that fails. "], "molecules": {"In(CH3O)2Cl": {"spin": "singlet", "reacting_bonds": ["In–Cl 2.32 Å, order 0.99"], "charges_e": ["In +0.78"], "dipole_D": 0.31, "symmetry_number": 2}, "CH3OH": {"spin": "singlet", "reacting_bonds": ["H–O 0.96 Å, order 0.98"], "dipole_D": 1.78, "symmetry_number": 1}, "In(CH3O)3": {"spin": "singlet", "reacting_bonds": ["In–O 1.97 Å, order 0.96"], "charges_e": ["In +0.81"], "dipole_D": 0.01, "symmetry_number": 3}, "HCl": {"spin": "singlet", "reacting_bonds": ["H–Cl 1.28 Å, order 0.99"], "dipole_D": 1.26, "symmetry_number": 1}}, "reaction_enthalpy_at_298_K_kJ_mol": {"ωB97M-V": 93.0, "PW6B95-D3(BJ)": 95.9, "PBE0-D3(BJ)": 96.9, "r²SCAN-D4": 91.7, "CCSD(T)": 87.5, "range": "9.4 kJ/mol, 10% of their mean size", "signs": "agree"}, "of_which_zero_point_kJ_mol": -11.9, "reaction_entropy_at_298_K_J_mol_K": -21.9, "ωB97M-V_reaction_free_energy_at_1_bar_kJ_mol": {"100 °C": 101.6, "200 °C": 104.3, "300 °C": 107.0, "400 °C": 109.7}, "paths": [{"whole_spin": "singlet", "tries": 76, "path": "The lowest found. A lower one may exist.", "stages": [{"no_barrier": "On the potential the free products can fall together into the reactants' complex with no barrier. ωB97X-D3(BJ) single points at 22 places on that approach, from +2 to -196 kJ/mol over those molecules in their lowest spins, show none over 4 kJ/mol, though one between two of them wouldn't show, and that functional and basis tend to bind more than ωB97M-V does."}], "lowest_complexes_found": [{"what": "the reactants' complex", "enthalpy_over_the_free_reactants_at_298_K_kJ_mol": {"ωB97M-V": -84.0, "PW6B95-D3(BJ)": -76.1, "PBE0-D3(BJ)": -77.7, "r²SCAN-D4": -82.6, "range": "7.9 kJ/mol, 10% of their mean size", "signs": "agree"}, "entropy_at_298_K_J_mol_K": -154.8, "parting": ["In–Cl 2.32 Å, order 0.97", "H–O 0.97 Å, order 0.91"], "forming": ["In–O 2.26 Å, order 0.35", "H–Cl 4.22 Å, order 0.00"], "charge_on_the_first_reactants_atoms_e": -0.2}]}], "rates": {"no_saddle": "The methods enter only by the reaction's free energy, so their agreement says nothing of the rate's error.", "°C": [100, 200, 300, 400], "log10_rate_constant_cm3_per_molecule_and_s": {"ωB97M-V": [-23.6, -20.9, -19.1, -17.8], "PW6B95-D3(BJ)": [-24.0, -21.2, -19.3, -18.0], "PBE0-D3(BJ)": [-24.2, -21.3, -19.4, -18.1], "r²SCAN-D4": [-23.4, -20.7, -18.9, -17.7], "CCSD(T)": [-22.9, -20.3, -18.6, -17.4], "range": [1.3, 1.0, 0.8, 0.7]}, "ωB97M-V_log10_chance_per_collision": [-14.2, -11.5, -9.8, -8.5], "ωB97M-V_limited_at_300_°C_by": "the products' parting, so this is only a ceiling, and the need to line up can make the real rate far lower"}, "run_times": ["search over shapes, conformers and spins, with the learned potential OrbMol-v2, 4 runs (2 to 16 atoms): 10 to 46 s each on 4 vCPUs (AMD EPYC).", "ωB97X-D3(BJ) relaxations and vibrations, and single points in four functionals, in PySCF, 2 runs (12 to 16 atoms): 609 to 753 s each on 8 vCPUs (AMD EPYC).", "ωB97X-D3(BJ) relaxations and vibrations, and single points in four functionals, in PySCF, 2 runs (2 to 6 atoms): 8 to 31 s each on 4 vCPUs (AMD EPYC).", "search for a reaction's path, with the learned potential OrbMol-v2 (18 atoms): 512 s on 16 vCPUs (AMD EPYC).", "ωB97X-D3(BJ) single points along a path, in PySCF (18 atoms): 443 s on 8 vCPUs (AMD EPYC).", "ωB97X-D3(BJ) relaxation of a complex, its vibrations, and single points in four functionals, in PySCF (18 atoms): 1,166 s on 8 vCPUs (AMD EPYC).", "CCSD(T) in a triple-zeta basis, and MP2 in that and a quadruple-zeta one, in PySCF, 2 runs (12 to 16 atoms): 996 to 2,123 s each on 16 vCPUs (AMD EPYC, Intel Xeon).", "CCSD(T) in a triple-zeta basis, and MP2 in that and a quadruple-zeta one, in PySCF, 2 runs (2 to 6 atoms): 4 to 21 s each on 4 vCPUs (AMD EPYC)."]}